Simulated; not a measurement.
{"reaction": "Ta(N(CH3)2)5 + N2H4 → Ta(N(CH3)2)4(NH2NH) + HN(CH3)2", "what": "Protolysis in the gas: the NH2NH of N2H4 takes the place of N(CH3)2 on Ta, and that leaves with its H.", "about": "One reaction of two uncharged molecules in the gas. The first is a precursor for atomic layer or chemical vapour deposition, a fragment of one or the product of its earlier exchanges, and the other a co-reactant, etchant, by-product or radical that it may meet. Such reactions run where doses overlap, and are only analogues of those on a surface. The reaction was listed by rule, so the same pair may react faster in another way, and its molecules may never have been made. Each is taken as a monomer, though some, such as BH3 and many of Al's, dimerise. Formulas show which atoms are joined, and no multiple bonds.", "method": {"program": "PySCF 2.15.1, in Gaussian basis sets with density fitting. Elements beyond Kr have scalar-relativistic core potentials, and lighter ones no relativity.", "search": "The learned potential OrbMol-v2 searched each molecule's shapes, conformers and spins. It sought the path from random guesses with the bonds half made, and by drawing the free molecules together, and followed each saddle down on both sides. Isomers of one complex are taken to interconvert freely.", "structures": "The lowest few forms of each molecule and the lowest path's saddles were relaxed in ωB97X-D3(BJ), in def2-TZVP with def2-SVP on C and H. So were that path's intermediates, and the reactants' complex and the deepest one where the potential binds them by over 34 kJ/mol, in one whole spin. That functional also gave the harmonic vibrations (by finite differences), the dipoles, the Mayer bond orders and the Hirshfeld charges, whose free atoms are spherical, spin-restricted Hartree–Fock ones.", "energies": "Single points on those structures in def2-TZVPD, with no counterpoise correction. ωB97M-V is the main method, and each molecule has the spin that is lowest in it. Open shells are unrestricted, and so is a singlet saddle, pair's complex or molecule with a partly filled d shell, where ωB97X-D3(BJ) finds that lower. Those states were tested for stability only in that functional, from which the others start. The d⁰ molecules of Cr, Ru and Os were tested too, unless a doubt says otherwise, but are taken as open shells only where all four functionals prefer that by 8 kJ/mol or more, since exact exchange favours it. Other singlet molecules are restricted and untested. r²SCAN has no exact exchange, and usually puts barriers too low. Spin–orbit coupling is left out, but for the levels of free O, OH and halogen atoms, which are from separate first-order PBE0 runs in our DFT code.", "thermal_terms": "Ideal gases at 1 bar, of rigid rotors with unscaled harmonic vibrations, each in one conformer. The entropy of modes under about 100 cm⁻¹ is damped by Grimme's formula. All the methods share these terms.", "rates": "Transition-state theory from the free reactants over each saddle, with Eckart's tunnelling. That is in series with their meeting, as hard spheres 5 Å across, and with the products' parting, by detailed balance with such a meeting (or for a single product, with its falling apart at kT/h). They're forward rates, in the limit of high pressure, with any complex in a steady state. An error of 10 kJ/mol changes one eightfold at 300 °C. The shared entropies' error can be tenfold too, and isn't in the spread."}, "known_errors": ["Against measurements on small molecules, ωB97M-V missed three of our five marks. Its reaction enthalpies are off by 7 kJ/mol on average (8%) in 27 cases with no transition metal, which passed, and by 20 (24%) in 14 with one, which missed. Its 16 rates of abstraction are off threefold on average, which passed. Its 12 other rates are off twentyfold, and their changes between like cases by 106%, which missed. The worst are its only two of transition metals: Ti(NMe2)4 with NH3 is ten million times too slow, for no known reason, and Fe(CO)4 with H2, which changes spin, 20,000 times too fast. Its 20 activation energies are off by 7 kJ/mol (42%), which missed. In that order CCSD(T), which lacks that Ti case, is off by 6%, 16%, elevenfold, eightfold and 21%. Four more cases have no calculated rate. Nearly all the rates are of silanes and germanes, and none is of Mo, W, Ru, Rh or Ir, nor of an exchange between centres, a silylation, an addition to an oxo or a transfer of O.", "In 47 random cases with a rate, most of them small, a separate search from other random starts gave one over ten times higher in 1 (2%), by 300,000 times, and over ten times lower in 2.", "DFT refines only the potential's lowest saddle for a stage, unless that fails. "], "molecules": {"Ta(N(CH3)2)5": {"spin": "singlet", "reacting_bonds": ["Ta–N 2.02 Å, order 1.10"], "charges_e": ["Ta +0.73"], "dipole_D": 0.64, "symmetry_number": 2}, "N2H4": {"spin": "singlet", "reacting_bonds": ["H–N 1.02 Å, order 0.99"], "dipole_D": 2.04, "symmetry_number": 2}, "Ta(N(CH3)2)4(NH2NH)": {"spin": "singlet", "reacting_bonds": ["Ta–N 2.08 Å, order 0.94; summed over that group's 2 donor atoms, 1.37"], "charges_e": ["Ta +0.69"], "dipole_D": 2.04, "symmetry_number": 1}, "HN(CH3)2": {"spin": "singlet", "reacting_bonds": ["H–N 1.01 Å, order 0.98"], "dipole_D": 1.07, "symmetry_number": 1}}, "reaction_enthalpy_at_298_K_kJ_mol": {"ωB97M-V": -20.2, "PW6B95-D3(BJ)": -16.5, "PBE0-D3(BJ)": -20.5, "r²SCAN-D4": -22.8, "range": "6.3 kJ/mol, 32% of their mean size", "signs": "agree"}, "of_which_zero_point_kJ_mol": -0.2, "reaction_entropy_at_298_K_J_mol_K": 12.0, "ωB97M-V_reaction_free_energy_at_1_bar_kJ_mol": {"100 °C": -24.6, "200 °C": -25.5, "300 °C": -26.5, "400 °C": -27.4}, "paths": [{"whole_spin": "singlet", "tries": 224, "path": "The lowest found. A lower one may exist.", "stages": [{"saddle_between": "the reactants' complex and the products' complex, by descents on the potential, whose saddle is like this one", "imaginary_mode_cm-1": "1395i", "enthalpy_over_the_free_reactants_at_298_K_kJ_mol": {"ωB97M-V": 17.6, "PW6B95-D3(BJ)": 22.9, "PBE0-D3(BJ)": 18.0, "r²SCAN-D4": 10.9, "range": "12.0 kJ/mol, 69% of their mean size", "signs": "agree"}, "of_which_zero_point_kJ_mol": -0.1, "entropy_at_298_K_J_mol_K": -193.8, "parting": ["Ta–N 2.29 Å, order 0.53", "H–N 1.27 Å, order 0.49"], "forming": ["Ta–N 2.27 Å, order 0.63; summed over that group's 2 donor atoms, 0.68", "H–N 1.34 Å, order 0.37"], "charge_on_the_first_reactants_atoms_e": 0.0, "structure_Å": "Ta 0.00 0.00 0.00; C 1.17 -2.46 1.76; H 0.90 -3.51 1.52; H 0.50 -2.10 2.54; H 2.19 -2.49 2.20; N 1.14 -1.61 0.59; C 2.25 -1.93 -0.29; H 3.22 -1.66 0.18; H 2.28 -3.01 -0.52; H 2.18 -1.40 -1.24; C 1.62 0.56 2.83; H 1.49 0.22 3.88; H 2.24 -0.17 2.30; H 2.17 1.51 2.87; N 0.33 0.71 2.16; C -0.40 1.83 2.72; H -0.46 1.77 3.83; H -1.43 1.86 2.33; H 0.07 2.80 2.48; C -1.27 -0.36 -2.76; H -1.33 0.73 -2.61; H -0.72 -0.54 -3.71; H -2.29 -0.75 -2.89; N -0.59 -1.00 -1.64; C -0.49 -2.43 -1.90; H 0.13 -2.63 -2.80; H -1.49 -2.87 -2.09; H -0.03 -2.95 -1.05; C -1.31 2.80 -0.33; H -1.67 3.19 -1.31; H -0.25 3.07 -0.24; H -1.86 3.34 0.46; N -1.50 1.37 -0.24; C -2.91 1.04 -0.31; H -3.06 -0.04 -0.39; H -3.38 1.52 -1.20; H -3.47 1.41 0.57; C 1.91 1.12 -2.10; H 1.73 2.08 -2.62; H 1.38 0.33 -2.65; H 2.99 0.91 -2.15; N 1.45 1.19 -0.72; C 2.18 2.23 0.00; H 2.16 3.18 -0.56; H 3.24 1.95 0.14; H 1.73 2.41 0.98; N -1.44 -0.88 1.51; H -0.53 -0.32 2.20; H -2.27 -0.31 1.61; N -1.90 -2.24 1.46; H -1.41 -2.70 0.70; H -1.63 -2.72 2.31"}], "lowest_complexes_found": [{"what": "the products' complex", "enthalpy_over_the_free_reactants_at_298_K_kJ_mol": {"ωB97M-V": -61.7, "PW6B95-D3(BJ)": -53.9, "PBE0-D3(BJ)": -55.3, "r²SCAN-D4": -57.7, "range": "7.8 kJ/mol, 14% of their mean size", "signs": "agree"}, "entropy_at_298_K_J_mol_K": -187.5, "parting": ["Ta–N 2.42 Å, order 0.37", "H–N 2.26 Å, order 0.00"], "forming": ["Ta–N 2.08 Å, order 0.96; summed over that group's 2 donor atoms, 1.01", "H–N 1.03 Å, order 0.89"], "charge_on_the_first_reactants_atoms_e": 0.01}, {"what": "the reactants' complex", "enthalpy_over_the_free_reactants_at_298_K_kJ_mol": {"ωB97M-V": -55.4, "PW6B95-D3(BJ)": -52.7, "PBE0-D3(BJ)": -47.1, "r²SCAN-D4": -52.3, "range": "8.3 kJ/mol, 16% of their mean size", "signs": "agree"}, "entropy_at_298_K_J_mol_K": -184.5, "parting": ["Ta–N 2.07 Å, order 1.01", "H–N 1.01 Å, order 0.97"], "forming": ["Ta–N 2.45 Å, order 0.37; summed over that group's 2 donor atoms, 0.40", "H–N 2.37 Å, order 0.00"], "charge_on_the_first_reactants_atoms_e": -0.18}]}], "rates": {"°C": [100, 200, 300, 400], "log10_rate_constant_cm3_per_molecule_and_s": {"ωB97M-V": [-18.4, -17.8, -17.4, -17.0], "PW6B95-D3(BJ)": [-19.1, -18.4, -17.9, -17.4], "PBE0-D3(BJ)": [-18.5, -17.9, -17.4, -17.1], "r²SCAN-D4": [-17.5, -17.1, -16.8, -16.5], "range": [1.6, 1.3, 1.1, 0.9]}, "ωB97M-V_log10_chance_per_collision": [-9.0, -8.5, -8.1, -7.8], "ωB97M-V_limited_at_300_°C_by": "a saddle", "ωB97M-V_tunnelling_factor_at_the_highest_saddle": [3.5, 2.2, 1.7, 1.5]}, "run_times": ["search over shapes, conformers and spins, with the learned potential OrbMol-v2, 2 runs (42 to 46 atoms): 223 to 428 s each on 16 vCPUs (AMD EPYC, Intel Xeon).", "ωB97X-D3(BJ) relaxations and vibrations, and single points in four functionals, in PySCF, 2 runs (42 to 46 atoms): 7,278 to 8,512 s each on 32 vCPUs (AMD EPYC, Intel Xeon).", "search over shapes, conformers and spins, with the learned potential OrbMol-v2, 2 runs (6 to 10 atoms): 16 to 25 s each on 4 vCPUs (AMD EPYC).", "ωB97X-D3(BJ) relaxations and vibrations, and single points in four functionals, in PySCF, 2 runs (6 to 10 atoms): 35 to 95 s each on 4 vCPUs (AMD EPYC).", "search for a reaction's path, with the learned potential OrbMol-v2 (52 atoms): 6,467 s on 16 vCPUs (AMD EPYC).", "ωB97X-D3(BJ) saddle search and vibrations, and single points in four functionals, in PySCF (52 atoms): 14,548 s on 32 vCPUs (AMD EPYC).", "ωB97X-D3(BJ) relaxation of a complex, its vibrations, and single points in four functionals, in PySCF, 2 runs (52 atoms): 16,379 to 30,565 s each on 32 vCPUs (AMD EPYC, Intel Xeon).", "search for a reaction's path, with the learned potential OrbMol-v2 (52 atoms): 2,150 s on 32 vCPUs (Intel Xeon)."]}